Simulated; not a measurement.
{"formula": "Ta11Ga4", "space_group": "P2/m", "property": "Bader charges", "method": {"name": "r²SCAN, with Bader's analysis of the density", "program": "our DFT code", "known_error": "In our tests on over 100 crystals, our DFT code's and VASP's mean charges of an element differed by 0.01 e in the median, and by about 0.3 e at most, in perchlorates, where our DFT code's match a calculation with all the electrons."}, "notes": ["Sites are numbered by element in the order of the structure's list, and are given only where an element's atoms differ by 0.05 e or more.", "A Bader charge is not an oxidation state: in a salt it's usually smaller, and in an alloy it also counts how the atoms share the space.", "Our own script averages the atoms' charges, and gives any maximum of the density on a bond between two like atoms of a non-metal or metalloid to those atoms.", "Electrons between the atoms, as in an electride, count as an atom's unless the density has a maximum there.", "The values leave out spin–orbit coupling."], "structure": {"cell": {"a": 9.908, "b": 5.171, "c": 10.026, "beta": 90.55}, "sites": [["Ta", "2m", 0.1291, 0, 0.463], ["Ta", "2m", 0.2576, 0, 0.9328], ["Ta", "2m", 0.3972, 0, 0.3968], ["Ta", "2m", 0.4639, 0, 0.1296], ["Ta", "2n", 0.0373, 0.5, 0.6268], ["Ta", "2n", 0.1014, 0.5, 0.897], ["Ta", "2n", 0.3695, 0.5, 0.9628], ["Ta", "4o", 0.181, 0.2503, 0.1852], ["Ta", "4o", 0.3184, 0.2465, 0.6781], ["Ga", "1a", 0, 0, 0], ["Ga", "1h", 0.5, 0.5, 0.5], ["Ga", "2m", 0.0674, 0, 0.7333], ["Ga", "2n", 0.2354, 0.5, 0.434], ["Ga", "2n", 0.4329, 0.5, 0.2371]], "relaxed_in": "r²SCAN", "starting_structure": "a guess, made by putting other elements into another crystal's structure, and relaxing or resizing it with learned potentials"}, "values": {"mean_charges_e": {"Ta": 0.28, "Ga": -0.78}, "charges_of_unlike_sites_e": {"Ta1": 0.34, "Ta2": -0.15, "Ta3": 0.37, "Ta4": 0.34, "Ta5": 0.32, "Ta6": 0.33, "Ta7": 0.26, "Ta8": 0.34, "Ta9": 0.32, "Ga1": -0.87, "Ga2": -0.71, "Ga3": -0.84, "Ga4": -0.72, "Ga5": -0.78}, "mean_basin_volumes_Å3": {"Ta": 17.3, "Ga": 16.7}}, "ground_state": {"method": "r²SCAN", "program": "our DFT code", "energy_above_hull_meV_per_atom": 39, "magnetic_order": "none"}, "run_times": {"this_property": ["Our DFT code, r²SCAN single point with Bader charges (30 atoms, 192 k-points): 94 s on 16 vCPUs (Intel Xeon)."]}}